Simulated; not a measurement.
{"reaction": "Ga(C2H5)3 + PH3 → Ga(C2H5)2(PH2) + C2H6", "what": "Protolysis in the gas: the PH2 of PH3 takes the place of C2H5 on Ga, and that leaves with its H.", "about": "One reaction of two uncharged molecules in the gas. The first is a precursor for atomic layer or chemical vapour deposition, a fragment of one or the product of its earlier exchanges, and the other a co-reactant, etchant, by-product or radical that it may meet. Such reactions run where doses overlap, and are only analogues of those on a surface. The reaction was listed by rule, so the same pair may react faster in another way, and its molecules may never have been made. Each is taken as a monomer, though some, such as BH3 and many of Al's, dimerise. Formulas show which atoms are joined, and no multiple bonds.", "method": {"program": "PySCF 2.15.1, in Gaussian basis sets with density fitting. Elements beyond Kr have scalar-relativistic core potentials, and lighter ones no relativity.", "search": "The learned potential OrbMol-v2 searched each molecule's shapes, conformers and spins. It sought the path from random guesses with the bonds half made, and by drawing the free molecules together, and followed each saddle down on both sides. Isomers of one complex are taken to interconvert freely.", "structures": "The lowest few forms of each molecule and the lowest path's saddles were relaxed in ωB97X-D3(BJ), in def2-TZVP with def2-SVP on C and H. So were that path's intermediates, and the reactants' complex and the deepest one where the potential binds them by over 34 kJ/mol, in one whole spin. That functional also gave the harmonic vibrations (by finite differences), the dipoles, the Mayer bond orders and the Hirshfeld charges, whose free atoms are spherical, spin-restricted Hartree–Fock ones.", "energies": "Single points on those structures in def2-TZVPD, with no counterpoise correction. ωB97M-V is the main method, and each molecule has the spin that is lowest in it. Open shells are unrestricted, and so is a singlet saddle, pair's complex or molecule with a partly filled d shell, where ωB97X-D3(BJ) finds that lower. Those states were tested for stability only in that functional, from which the others start. The d⁰ molecules of Cr, Ru and Os were tested too, unless a doubt says otherwise, but are taken as open shells only where all four functionals prefer that by 8 kJ/mol or more, since exact exchange favours it. Other singlet molecules are restricted and untested. r²SCAN has no exact exchange, and usually puts barriers too low. Spin–orbit coupling is left out, but for the levels of free O, OH and halogen atoms, which are from separate first-order PBE0 runs in our DFT code.", "CCSD(T)": "On restricted Hartree–Fock orbitals with a frozen core, in def2-TZVPP, plus MP2's change on going to def2-QZVPP. It isn't extrapolated to a complete basis. Transition metals' outer s and p shells, and the d shells of Ga to Br and In to I, are correlated in these valence bases with no counterpoise correction, which overbinds their saddles and complexes (by up to 26 kJ/mol, or 39%, in a few tests in MP2).", "thermal_terms": "Ideal gases at 1 bar, of rigid rotors with unscaled harmonic vibrations, each in one conformer. The entropy of modes under about 100 cm⁻¹ is damped by Grimme's formula. All the methods share these terms.", "rates": "Transition-state theory from the free reactants over each saddle, with Eckart's tunnelling. That is in series with their meeting, as hard spheres 5 Å across, and with the products' parting, by detailed balance with such a meeting (or for a single product, with its falling apart at kT/h). They're forward rates, in the limit of high pressure, with any complex in a steady state. An error of 10 kJ/mol changes one eightfold at 300 °C. The shared entropies' error can be tenfold too, and isn't in the spread."}, "known_errors": ["Against measurements on small molecules, ωB97M-V missed three of our five marks. Its reaction enthalpies are off by 7 kJ/mol on average (8%) in 27 cases with no transition metal, which passed, and by 20 (24%) in 14 with one, which missed. Its 16 rates of abstraction are off threefold on average, which passed. Its 12 other rates are off twentyfold, and their changes between like cases by 106%, which missed. The worst are its only two of transition metals: Ti(NMe2)4 with NH3 is ten million times too slow, for no known reason, and Fe(CO)4 with H2, which changes spin, 20,000 times too fast. Its 20 activation energies are off by 7 kJ/mol (42%), which missed. In that order CCSD(T), which lacks that Ti case, is off by 6%, 16%, elevenfold, eightfold and 21%. Four more cases have no calculated rate. Nearly all the rates are of silanes and germanes, and none is of Mo, W, Ru, Rh or Ir, nor of an exchange between centres, a silylation, an addition to an oxo or a transfer of O.", "In 47 random cases with a rate, most of them small, a separate search from other random starts gave one over ten times higher in 1 (2%), by 300,000 times, and over ten times lower in 2.", "DFT refines only the potential's lowest saddle for a stage, unless that fails. "], "molecules": {"Ga(C2H5)3": {"spin": "singlet", "reacting_bonds": ["Ga–C 1.98 Å, order 1.01"], "charges_e": ["Ga +0.50"], "dipole_D": 0.0, "symmetry_number": 3}, "PH3": {"spin": "singlet", "reacting_bonds": ["H–P 1.42 Å, order 0.98"], "dipole_D": 0.72, "symmetry_number": 3}, "Ga(C2H5)2(PH2)": {"spin": "singlet", "reacting_bonds": ["Ga–P 2.31 Å, order 1.06"], "charges_e": ["Ga +0.44"], "dipole_D": 1.69, "symmetry_number": 1}, "C2H6": {"spin": "singlet", "reacting_bonds": ["H–C 1.10 Å, order 0.98"], "dipole_D": 0.0, "symmetry_number": 6}}, "reaction_enthalpy_at_298_K_kJ_mol": {"ωB97M-V": -66.4, "PW6B95-D3(BJ)": -74.9, "PBE0-D3(BJ)": -75.4, "r²SCAN-D4": -74.8, "CCSD(T)": -65.8, "range": "9.6 kJ/mol, 13% of their mean size", "signs": "agree"}, "of_which_zero_point_kJ_mol": 10.5, "reaction_entropy_at_298_K_J_mol_K": 3.0, "ωB97M-V_reaction_free_energy_at_1_bar_kJ_mol": {"100 °C": -67.9, "200 °C": -68.8, "300 °C": -69.8, "400 °C": -70.7}, "paths": [{"whole_spin": "singlet", "tries": 208, "path": "The lowest found. A lower one may exist.", "stages": [{"saddle_between": "the reactants' complex and the products' complex, by descents on the potential, whose saddle is like this one", "imaginary_mode_cm-1": "1333i", "enthalpy_over_the_free_reactants_at_298_K_kJ_mol": {"ωB97M-V": 102.6, "PW6B95-D3(BJ)": 90.0, "PBE0-D3(BJ)": 76.1, "r²SCAN-D4": 70.0, "range": "32.6 kJ/mol, 39% of their mean size", "signs": "agree"}, "of_which_zero_point_kJ_mol": 4.4, "entropy_at_298_K_J_mol_K": -159.2, "parting": ["Ga–C 2.17 Å, order 0.60", "H–P 1.76 Å, order 0.45"], "forming": ["Ga–P 2.54 Å, order 0.48", "H–C 1.56 Å, order 0.27"], "other_bonds_between_the_two": ["Ga–H 1.73 Å, order 0.22"], "charge_on_the_first_reactants_atoms_e": 0.03, "structure_Å": "Ga 0.00 0.00 0.00; C 0.12 1.84 0.68; H 0.94 1.87 1.41; H 0.42 2.51 -0.15; C -1.17 2.36 1.32; H -2.00 2.40 0.59; H -1.51 1.71 2.15; H -1.06 3.37 1.74; C 1.25 -1.09 -1.07; H 1.88 -1.66 -0.36; H 1.93 -0.40 -1.59; C 0.59 -2.04 -2.08; H 1.34 -2.63 -2.63; H 0.00 -1.49 -2.82; H -0.09 -2.75 -1.59; C -0.91 -1.24 1.53; H -0.11 -0.95 2.24; H -1.84 -0.92 2.03; C -0.89 -2.75 1.28; H -1.11 -3.33 2.19; H -1.65 -3.03 0.53; H 0.09 -3.08 0.90; P -2.20 -0.06 -1.29; H -1.57 -0.68 0.24; H -3.27 0.32 -0.45; H -2.61 -1.40 -1.48"}], "lowest_complexes_found": [{"what": "the reactants' complex", "enthalpy_over_the_free_reactants_at_298_K_kJ_mol": {"ωB97M-V": -33.3, "PW6B95-D3(BJ)": -33.5, "PBE0-D3(BJ)": -40.1, "r²SCAN-D4": -39.0, "range": "6.8 kJ/mol, 19% of their mean size", "signs": "agree"}, "entropy_at_298_K_J_mol_K": -145.8, "parting": ["Ga–C 1.99 Å, order 0.99", "H–P 1.41 Å, order 0.97"], "forming": ["Ga–P 2.59 Å, order 0.35", "H–C 3.69 Å, order 0.00"], "charge_on_the_first_reactants_atoms_e": -0.23}]}], "rates": {"°C": [100, 200, 300, 400], "log10_rate_constant_cm3_per_molecule_and_s": {"ωB97M-V": [-28.4, -25.4, -23.3, -21.8], "PW6B95-D3(BJ)": [-26.7, -24.0, -22.2, -20.8], "PBE0-D3(BJ)": [-24.7, -22.5, -20.9, -19.7], "r²SCAN-D4": [-23.9, -21.8, -20.3, -19.3], "range": [4.5, 3.6, 3.0, 2.5]}, "ωB97M-V_log10_chance_per_collision": [-19.0, -16.1, -14.0, -12.5], "ωB97M-V_limited_at_300_°C_by": "a saddle", "ωB97M-V_tunnelling_factor_at_the_highest_saddle": [4.0, 2.2, 1.7, 1.4]}, "run_times": ["search over shapes, conformers and spins, with the learned potential OrbMol-v2, 4 runs (4 to 22 atoms): 12 to 60 s each on 4 vCPUs (AMD EPYC, Intel Xeon).", "ωB97X-D3(BJ) relaxations and vibrations, and single points in four functionals, in PySCF, 2 runs (18 to 22 atoms): 920 to 934 s each on 8 vCPUs (AMD EPYC).", "ωB97X-D3(BJ) relaxations and vibrations, and single points in four functionals, in PySCF, 2 runs (4 to 8 atoms): 21 to 34 s each on 4 vCPUs (AMD EPYC).", "search for a reaction's path, with the learned potential OrbMol-v2, 2 runs (26 atoms): 993 to 1,395 s each on 16 vCPUs (AMD EPYC).", "ωB97X-D3(BJ) saddle search and vibrations, and single points in four functionals, in PySCF (26 atoms): 1,895 s on 8 vCPUs (Intel Xeon).", "ωB97X-D3(BJ) relaxation of a complex, its vibrations, and single points in four functionals, in PySCF (26 atoms): 4,702 s on 8 vCPUs (AMD EPYC).", "CCSD(T) in a triple-zeta basis, and MP2 in that and a quadruple-zeta one, in PySCF (22 atoms): 4,328 s on 32 vCPUs (AMD EPYC).", "CCSD(T) in a triple-zeta basis, and MP2 in that and a quadruple-zeta one, in PySCF, 2 runs (4 to 8 atoms): 7 to 32 s each on 4 vCPUs (AMD EPYC, Intel Xeon).", "CCSD(T) in a triple-zeta basis, and MP2 in that and a quadruple-zeta one, in PySCF (18 atoms): 5,716 s on 16 vCPUs (Intel Xeon)."]}